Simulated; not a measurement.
{"material": "P4₂/mnm SnO₂(100) on P-1 Te₃SeO₈(001)", "family": "junctions of semiconductors and insulators", "design": {"substrate": "Te3SeO8", "film": "SnO2", "fit": 1}, "method": "One abrupt interface between two stoichiometric slabs in vacuum, at 0 K, with the film strained to the substrate. Indices are on the axes of each space group's standard setting. Each crystal was relaxed beforehand in r²SCAN+rVV10 in VASP. The learned potential PET-MAD ranked its faces and endings, and with D3 chose the arrangement, and but for magnetic metals and some other magnets set the film's thinning and inner displacements and each slab's far face, which DFT holds as they are. r²SCAN+rVV10 in our DFT code (PAW, 480 eV, dipole correction) relaxed up to 6 Å on each side of the interface, and the same atoms of each slab alone, for up to three pairs of endings. The values are those of the pair with the highest work of separation less the cost of its two cuts, which is the potential's less what the bare slabs gain in DFT. Band edges are those of the unstrained bulk crystals in HSE06, plus any spin–orbit shift from r²SCAN in VASP, lined up by the atoms' potentials in each slab's middle, and followed to the interface along any field there.", "check_against_measurements": {"summary": "The valence offsets were compared with published measurements on 103 pairs, whatever face was measured, and the conduction offsets on 40, many of them derived from measured gaps. They were 0.91 and 0.93 eV off (root mean square). Half of the valence offsets were within 0.38 eV, but 19 missed by over 1 eV, and the worst by 3.9 eV. Sorted afterwards, those with a face that is said to be made neutral by a partly filled plane, or with a warning of a field, did no better than predicting no change, and those with a gap of over 6 eV were about 1.2 eV off. The work and the dipole are unchecked. About a fifth of the library was added after this comparison: most of its magnets, ordered alloys and semimetals, every crystal of over 24 atoms, and those with Pr, Nd or a noble gas.", "properties": {"valence offset": {"bar": "missed, with a mean error in a change of 0.92 eV, against a bar of 0.35 and 1.76 for predicting no change", "least_change_taken_as_resolved": "0.95 eV"}, "conduction offset": {"bar": "missed, with a mean error in a change of 0.70 eV, against a bar of 0.35 and 1.42 for predicting no change", "least_change_taken_as_resolved": "0.95 eV"}}}, "warnings": ["Nothing tests how far the two crystals would react in time, or whether this interface could be grown. Other faces, endings or oxygen contents can give very different values."], "substrate": {"formula": "Te3SeO8", "space_group": "P-1", "lattice_lengths_A": [4.82, 6.884, 11.48], "face": "(001)", "cells_in_the_ending": 1, "outer_planes_before_relaxing": "SeO, O at 0.8 Å, TeO₂ at 1.5 Å, TeO₂ at 2.8 Å", "on_the_relaxed_bare_face": "each element's outermost atom lies at a depth of 0.0 Å for O, 0.2 Å for Se and 1.3 Å for Te", "hse06_gap_eV": 3.92, "r2scan_rvv10_gap_without_spin_orbit_coupling_eV": 3.23, "spin_orbit_coupling_included": true, "bare_ionisation_energy_eV": 6.85, "bare_electron_affinity_eV": 2.93}, "film": {"formula": "SnO2", "space_group": "P4_2/mnm", "lattice_lengths_A": [4.752, 4.752, 3.205], "face": "(100)", "cells_in_the_ending": 1, "outer_planes_before_relaxing": "O, Sn at 0.9 Å, O at 1.8 Å, O at 2.4 Å", "on_the_relaxed_bare_face": "each element's outermost atom lies at a depth of 0.0 Å for O and 1.0 Å for Sn", "note": "The lattice lengths are the unstrained crystal's, and the bare levels the strained film's.", "hse06_gap_eV": 2.85, "r2scan_rvv10_gap_without_spin_orbit_coupling_eV": 1.75, "spin_orbit_coupling_included": true, "bare_ionisation_energy_eV": 9.28, "bare_electron_affinity_eV": 6.43}, "fit": "4 cells of SnO₂(100) on 2 of Te₃SeO₈(001), with [010] along [100], in 62.3 Å² and 192 atoms; the film is strained by +1.5% and +0.7% in the plane and −1.4% along its normal", "values": {"valence_offset_eV": -1.08, "conduction_offset_eV": -2.14, "work_of_separation_J_per_m2": 0.35, "shortest_distance_across_A": 2.16, "interface_dipole_eV": 1.36, "alignment": "staggered (type II), with the lower conduction edge in SnO₂ and the higher valence edge in Te₃SeO₈"}, "standard_errors": {}, "definitions": {"valence_offset_eV": "The film's valence edge less the substrate's.", "conduction_offset_eV": "The film's conduction edge less the substrate's.", "work_of_separation_J_per_m2": "The energy to part the interface into two relaxed slabs, with the film still strained.", "shortest_distance_across_A": "The shortest distance between an atom of the substrate and one of the film.", "interface_dipole_eV": "How far joining raises the film's levels against the substrate's, from where a common vacuum level puts them."}, "search": ["the learned potential PET-MAD, with D3's dispersion, relaxed 32 placings, and has a work of separation of 0.33 J/m² for this one", "Te₃SeO₈ ends, before relaxing and in one cell of its face, in SeO, O at 0.8 Å, TeO₂ at 1.5 Å, TeO₂ at 2.8 Å", "SnO₂ ends, before relaxing and in one cell of its face, in O, Sn at 0.9 Å, O at 1.8 Å, O at 2.4 Å"], "other_endings": [], "bonding": "shortest distance across 2.16 Å (Sn–O, the film's atom first); contacts within 1.17 times their covalent radii and 0.7 Å of both atoms' shortest: Sn–O 1.6 per nm² at 2.16 Å", "structure": {"cell_A": [[4.82, 0.0, 0.0], [-0.071, 12.923, 0.0], [0.0, 0.0, 56.0]], "symbols": "O Se O Te O O Te O O Te O O O O Te O O Te O O Te O Se O O Se O Te O O Te O O Te O O O O Te O O Te O O Te O Se O O Se O Te O O Te O O Te O O O O Te O O Te O O Te O Se O O Se O Te O O Te O O Te O O O O Te O O Te O O Te O Se O O Sn O O Sn O O Sn O O Sn O O Sn O O Sn O O Sn O O Sn O O Sn O O Sn O O Sn O O Sn O O Sn O O Sn O O Sn O O Sn O O Sn O O Sn O O Sn O O Sn O O Sn O O Sn O O Sn O O Sn O O Sn O O Sn O O Sn O O Sn O O Sn O O Sn O O Sn O O Sn O", "substrate_atoms": 96, "positions_from_the_learned_potential_A": [[1.8, 0.98, 7.52], [3.03, 2.13, 7.79], [2.15, 3.5, 8.34], [3.14, 6.08, 8.87], [4.73, 5.04, 8.92], [3.8, 1.57, 9.19], [0.9, 3.76, 10.16], [1.28, 0.81, 10.31], [2.18, 5.16, 10.42], [2.82, 1.0, 11.52], [2.34, 2.85, 11.57], [0.04, 4.71, 11.73], [1.69, 0.48, 12.99], [4.24, 2.31, 13.11], [3.73, 4.14, 13.19], [4.36, 0.02, 14.27], [0.45, 4.36, 14.37], [0.82, 1.39, 14.54], [2.76, 3.56, 15.5], [1.82, 0.09, 15.75], [0.97, 5.53, 15.8], [4.39, 1.63, 16.38], [3.5, 3.0, 16.93], [4.75, 4.16, 17.18], [1.99, 5.75, 18.69], [0.87, 0.44, 18.93], [4.79, 1.82, 19.48], [0.95, 4.38, 20.07], [2.55, 3.36, 20.12], [3.98, 6.35, 20.37], [3.54, 2.06, 21.32], [1.47, 5.55, 21.49], [0.01, 3.43, 21.59], [3.01, 5.77, 22.68], [0.12, 1.14, 22.76], [2.67, 2.97, 22.88], [1.9, 5.22, 24.13], [2.03, 0.59, 24.29], [1.52, 2.48, 24.37], [4.61, 4.78, 25.43], [3.14, 2.72, 25.43], [1.05, 6.19, 25.73], [0.7, 1.98, 26.38], [2.07, 4.88, 26.95], [3.65, 3.83, 26.93], [4.7, 6.47, 27.48], [1.29, 1.36, 27.9], [2.77, 2.17, 28.08], [4.17, 7.45, 7.52], [0.59, 8.59, 7.79], [4.52, 9.96, 8.34], [0.69, 12.54, 8.87], [2.29, 11.5, 8.92], [1.36, 8.03, 9.19], [3.28, 10.22, 10.16], [3.66, 7.27, 10.31], [4.56, 11.63, 10.42], [0.38, 7.46, 11.52], [4.71, 9.31, 11.57], [2.42, 11.17, 11.73], [4.07, 6.94, 12.99], [1.79, 8.77, 13.11], [1.29, 10.6, 13.19], [1.91, 6.48, 14.27], [2.82, 10.82, 14.37], [3.19, 7.85, 14.54], [0.31, 10.02, 15.5], [4.19, 6.55, 15.75], [3.34, 11.99, 15.8], [1.95, 8.09, 16.38], [1.05, 9.47, 16.93], [2.3, 10.62, 17.18], [4.37, 12.21, 18.69], [3.24, 6.9, 18.93], [2.34, 8.28, 19.48], [3.32, 10.84, 20.07], [0.1, 9.82, 20.12], [1.53, 12.81, 20.37], [1.1, 8.52, 21.32], [3.84, 12.02, 21.49], [2.38, 9.89, 21.59], [0.56, 12.23, 22.68], [2.5, 7.6, 22.76], [0.22, 9.43, 22.88], [4.23, 11.7, 24.15], [4.41, 7.07, 24.33], [3.93, 8.91, 24.38], [2.08, 11.16, 25.45], [0.58, 9.11, 25.64], [3.32, 12.63, 25.69], [2.93, 8.37, 26.79], [4.28, 11.31, 26.96], [1.11, 10.39, 27.02], [1.86, 12.76, 27.38], [3.54, 7.58, 28.16], [4.51, 8.83, 28.83], [3.73, 5.48, 48.48], [3.16, 3.87, 47.45], [2.06, 5.48, 46.58], [4.56, 3.86, 45.98], [0.68, 5.48, 45.08], [1.61, 3.87, 44.16], [4.0, 5.48, 43.67], [3.1, 3.86, 42.74], [2.19, 5.47, 41.8], [4.61, 3.86, 41.34], [0.68, 5.48, 40.4], [1.6, 3.87, 39.46], [4.0, 5.49, 39.0], [3.1, 3.86, 38.06], [2.19, 5.47, 37.12], [4.61, 3.86, 36.66], [0.68, 5.48, 35.72], [1.6, 3.87, 34.81], [4.02, 5.52, 34.28], [3.11, 3.88, 33.44], [2.13, 5.44, 32.49], [4.49, 3.87, 31.96], [0.73, 5.47, 31.05], [1.17, 3.82, 29.94], [3.75, 2.25, 48.48], [3.18, 0.63, 47.45], [2.08, 2.25, 46.58], [4.58, 0.63, 45.98], [0.7, 2.25, 45.08], [1.63, 0.64, 44.16], [4.02, 2.25, 43.67], [3.12, 0.63, 42.74], [2.21, 2.24, 41.8], [4.63, 0.63, 41.34], [0.7, 2.25, 40.4], [1.61, 0.64, 39.46], [4.02, 2.26, 39.0], [3.12, 0.63, 38.06], [2.21, 2.24, 37.12], [4.63, 0.63, 36.66], [0.7, 2.25, 35.72], [1.62, 0.64, 34.8], [4.05, 2.25, 34.3], [3.13, 0.62, 33.42], [2.18, 2.26, 32.53], [4.47, 0.63, 31.88], [0.74, 2.27, 31.15], [1.47, 0.65, 30.14], [3.7, 11.94, 48.48], [3.13, 10.33, 47.45], [2.02, 11.94, 46.58], [4.53, 10.32, 45.98], [0.64, 11.94, 45.08], [1.57, 10.33, 44.16], [3.97, 11.94, 43.67], [3.07, 10.33, 42.74], [2.16, 11.93, 41.8], [4.58, 10.32, 41.34], [0.65, 11.94, 40.4], [1.56, 10.33, 39.46], [3.96, 11.95, 39.0], [3.07, 10.33, 38.06], [2.16, 11.93, 37.12], [4.58, 10.32, 36.66], [0.65, 11.94, 35.72], [1.58, 10.33, 34.79], [4.01, 11.92, 34.26], [3.05, 10.3, 33.35], [2.11, 11.95, 32.53], [4.42, 10.32, 31.8], [0.72, 11.93, 31.1], [1.44, 10.44, 29.98], [3.71, 8.71, 48.48], [3.14, 7.1, 47.45], [2.04, 8.71, 46.58], [4.54, 7.09, 45.98], [0.66, 8.71, 45.08], [1.59, 7.1, 44.16], [3.99, 8.71, 43.67], [3.09, 7.1, 42.74], [2.17, 8.7, 41.8], [4.59, 7.09, 41.34], [0.67, 8.71, 40.4], [1.58, 7.1, 39.46], [3.98, 8.72, 39.0], [3.09, 7.1, 38.06], [2.17, 8.7, 37.12], [4.59, 7.09, 36.66], [0.67, 8.71, 35.72], [1.59, 7.1, 34.77], [4.0, 8.7, 34.25], [3.05, 7.12, 33.31], [2.07, 8.73, 32.4], [4.4, 7.09, 31.76], [0.69, 8.72, 30.82], [1.49, 7.02, 30.06]], "relaxed_positions_A": [[1.8, 0.98, 7.52], [3.03, 2.13, 7.79], [2.15, 3.5, 8.34], [3.14, 6.08, 8.87], [4.73, 5.04, 8.92], [3.8, 1.57, 9.19], [0.9, 3.76, 10.16], [1.28, 0.81, 10.31], [2.18, 5.16, 10.42], [2.82, 1.0, 11.52], [2.34, 2.85, 11.57], [0.04, 4.71, 11.73], [1.69, 0.48, 12.99], [4.24, 2.31, 13.11], [3.73, 4.14, 13.19], [4.36, 0.02, 14.27], [0.45, 4.36, 14.37], [0.82, 1.39, 14.54], [2.76, 3.56, 15.5], [1.82, 0.09, 15.75], [0.97, 5.53, 15.8], [4.39, 1.63, 16.38], [3.5, 3.0, 16.93], [4.75, 4.16, 17.18], [1.99, 5.75, 18.69], [0.87, 0.44, 18.93], [4.79, 1.82, 19.48], [0.95, 4.38, 20.07], [2.55, 3.36, 20.12], [3.98, 6.35, 20.37], [3.54, 2.06, 21.32], [1.47, 5.55, 21.49], [0.01, 3.43, 21.59], [3.01, 5.77, 22.68], [0.12, 1.14, 22.76], [2.67, 2.97, 22.88], [1.91, 5.23, 24.14], [2.05, 0.6, 24.28], [1.53, 2.47, 24.35], [4.61, 4.78, 25.45], [3.14, 2.72, 25.44], [1.06, 6.18, 25.73], [0.7, 1.99, 26.41], [2.07, 4.87, 26.93], [3.65, 3.82, 26.93], [4.71, 6.45, 27.52], [1.3, 1.36, 27.9], [2.76, 2.2, 28.11], [4.17, 7.45, 7.52], [0.59, 8.59, 7.79], [4.52, 9.96, 8.34], [0.69, 12.54, 8.87], [2.29, 11.5, 8.92], [1.36, 8.03, 9.19], [3.28, 10.22, 10.16], [3.66, 7.27, 10.31], [4.56, 11.63, 10.42], [0.38, 7.46, 11.52], [4.71, 9.31, 11.57], [2.42, 11.17, 11.73], [4.07, 6.94, 12.99], [1.79, 8.77, 13.11], [1.29, 10.6, 13.19], [1.91, 6.48, 14.27], [2.82, 10.82, 14.37], [3.19, 7.85, 14.54], [0.31, 10.02, 15.5], [4.19, 6.55, 15.75], [3.34, 11.99, 15.8], [1.95, 8.09, 16.38], [1.05, 9.47, 16.93], [2.3, 10.62, 17.18], [4.37, 12.21, 18.69], [3.24, 6.9, 18.93], [2.34, 8.28, 19.48], [3.32, 10.84, 20.07], [0.1, 9.82, 20.12], [1.53, 12.81, 20.37], [1.1, 8.52, 21.32], [3.84, 12.02, 21.49], [2.38, 9.89, 21.59], [0.56, 12.23, 22.68], [2.5, 7.6, 22.76], [0.22, 9.43, 22.88], [4.24, 11.7, 24.15], [4.43, 7.07, 24.3], [3.93, 8.89, 24.35], [2.09, 11.17, 25.44], [0.59, 9.12, 25.61], [3.33, 12.64, 25.67], [2.94, 8.35, 26.84], [4.3, 11.31, 26.93], [1.12, 10.39, 26.97], [1.9, 12.77, 27.38], [3.51, 7.52, 28.19], [4.44, 8.78, 28.94], [3.7, 5.47, 48.49], [3.13, 3.85, 47.46], [2.03, 5.47, 46.59], [4.53, 3.85, 45.99], [0.65, 5.47, 45.09], [1.58, 3.86, 44.17], [3.97, 5.47, 43.68], [3.07, 3.85, 42.75], [2.16, 5.46, 41.81], [4.58, 3.85, 41.35], [0.65, 5.47, 40.41], [1.56, 3.86, 39.47], [3.97, 5.47, 39.01], [3.07, 3.85, 38.07], [2.16, 5.46, 37.13], [4.58, 3.85, 36.67], [0.65, 5.47, 35.73], [1.58, 3.85, 34.83], [3.99, 5.5, 34.3], [3.08, 3.86, 33.46], [2.09, 5.42, 32.53], [4.44, 3.85, 31.96], [0.71, 5.45, 31.06], [1.18, 3.81, 29.98], [3.72, 2.24, 48.49], [3.15, 0.62, 47.46], [2.05, 2.24, 46.59], [4.55, 0.62, 45.99], [0.67, 2.24, 45.09], [1.6, 0.63, 44.17], [3.99, 2.24, 43.68], [3.09, 0.62, 42.75], [2.18, 2.23, 41.81], [4.6, 0.61, 41.35], [0.67, 2.24, 40.41], [1.58, 0.63, 39.47], [3.98, 2.24, 39.01], [3.09, 0.62, 38.07], [2.18, 2.23, 37.13], [4.6, 0.61, 36.67], [0.67, 2.24, 35.73], [1.6, 0.63, 34.82], [4.02, 2.23, 34.32], [3.09, 0.61, 33.43], [2.13, 2.25, 32.56], [4.43, 0.62, 31.89], [0.71, 2.25, 31.15], [1.49, 0.63, 30.2], [3.67, 11.93, 48.49], [3.09, 10.31, 47.46], [1.99, 11.93, 46.59], [4.49, 10.31, 45.99], [0.61, 11.93, 45.09], [1.54, 10.32, 44.17], [3.94, 11.93, 43.68], [3.04, 10.31, 42.75], [2.13, 11.92, 41.81], [4.54, 10.31, 41.35], [0.62, 11.93, 40.41], [1.53, 10.32, 39.47], [3.93, 11.94, 39.01], [3.04, 10.31, 38.07], [2.13, 11.92, 37.13], [4.54, 10.31, 36.67], [0.62, 11.93, 35.73], [1.55, 10.31, 34.82], [3.98, 11.91, 34.29], [3.02, 10.28, 33.36], [2.05, 11.93, 32.57], [4.39, 10.31, 31.83], [0.69, 11.91, 31.11], [1.43, 10.41, 30.03], [3.68, 8.7, 48.49], [3.11, 7.08, 47.46], [2.01, 8.7, 46.59], [4.51, 7.08, 45.99], [0.63, 8.7, 45.09], [1.56, 7.09, 44.17], [3.96, 8.7, 43.68], [3.05, 7.08, 42.75], [2.14, 8.69, 41.81], [4.56, 7.08, 41.35], [0.64, 8.7, 40.41], [1.55, 7.09, 39.47], [3.95, 8.7, 39.01], [3.05, 7.08, 38.07], [2.14, 8.69, 37.13], [4.56, 7.08, 36.67], [0.64, 8.7, 35.73], [1.56, 7.09, 34.8], [3.97, 8.69, 34.28], [3.02, 7.1, 33.33], [2.03, 8.71, 32.44], [4.37, 7.06, 31.79], [0.65, 8.7, 30.83], [1.5, 7.01, 30.12]], "largest_force_eV_per_A": 0.035}, "run_times": ["structure search with the learned potential PET-MAD and D3 (192 atoms): 529 s on 16 vCPUs (AMD EPYC).", "r²SCAN+rVV10 potentials and edges of a bulk crystal in our DFT code, 2 runs (6 to 24 atoms): 6 to 10 s each on 16 vCPUs (AMD EPYC, Intel Xeon).", "HSE06 band edges of a bulk crystal in our DFT code, 2 runs (6 to 24 atoms): 5 to 25 s each on 16 vCPUs (AMD EPYC).", "r²SCAN+rVV10 relaxation of a slab in our DFT code, 3 runs (96 to 192 atoms): 79 to 1,116 s each on 16 vCPUs (AMD EPYC, Intel Xeon).", "r²SCAN+rVV10 single point of a slab in our DFT code, 3 runs (96 to 192 atoms): 65 to 261 s each on 16 vCPUs (AMD EPYC, Intel Xeon)."]}